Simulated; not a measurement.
{"formula": "Ba3Pt8Ga", "space_group": "R3m", "property": "orbital make-up of the electronic states", "method": {"name": "r²SCAN, with Löwdin's projections of the states", "program": "our DFT code", "known_error": "In our tests on 61 crystals, our DFT code and VASP agreed within 0.05 eV on a centre and 1 point on a share nine times in ten, but another choice of orbitals often changes a share by 10 to 60% of itself, and typically moves a centre by 0.1 eV, or by 0.3 for an early metal's d and 0.7 for a metal's p."}, "notes": ["Our DFT code projects the states on free atoms' orbitals, made orthogonal by Löwdin's method, and our own script averages over energy, so counts and shares are approximate.", "A shell's centre is the mean energy of the middle 80% of its filled states, over all its element's atoms, and its marks are the means around their 10% and 90% points. Its count includes its share of the bonds, so a formally empty shell has one too.", "Energies are from the Fermi level, and states are counted down to −12 eV, or −17 for Ba 5p, Ga 4s and Ga 4p. A shell may have gaps between its marks, so its centre is a mean and needn't be a level. Weight in a distant band can pull a mark far out, and the centre too.", "Densities of states are of both spins, and are converged to about 5%, except beside narrow peaks and in dips. Those at the Fermi level are averaged over about 0.1 eV, so beside a steep edge they take in its tail.", "The rest of the states lies in shells that aren't named, such as most elements' outer s, or in no orbital, as between the atoms. Most metals' empty p shells aren't projected on, so their neighbours' counts and shares take in part of that weight.", "The empty d shell of Ba is projected on for the shares, and not for the counts.", "The d shell of Ba is wide enough to take in part of the neighbours' states, so its weight at the Fermi level can be too high.", "These states are calculated without spin–orbit coupling, which would split Ba 5p and Pt 5d."], "caution": "The crystal's structure or ground state is in some doubt; see the notes after the results.", "values": {"filled_shells": {"Ba 5p": {"electrons_per_atom": 5.9, "centre_eV": -13.14, "lower_mark_eV": -13.9, "upper_mark_eV": -11.1}, "Pt 5d": {"electrons_per_atom": 9.1, "centre_eV": -2.93, "lower_mark_eV": -4.9, "upper_mark_eV": -1.2}, "Ga 4s": {"electrons_per_atom": 1.6, "centre_eV": -5.46, "lower_mark_eV": -8.3, "upper_mark_eV": -1.0}, "Ga 4p": {"electrons_per_atom": 1.8, "centre_eV": -3.69, "lower_mark_eV": -8.6, "upper_mark_eV": -0.9}}, "states_at_the_fermi_level_per_eV_per_atom": 0.31, "mean_states_per_eV_per_atom_in_ranges_from_the_fermi_level": {"−1.5 to 0 eV": 0.68, "−0.3 to 0 eV": 0.3, "0 to 0.3 eV": 0.33, "0 to 1.5 eV": 0.38}, "shares_at_the_fermi_level_percent": {"Pt 5d": 72, "Ba 5d": 9, "Ga 4p": 6, "the rest": 13}, "states_at_the_fermi_level_per_eV_per_atom_of_its_element": {"Ba 5d": 0.11, "Pt 5d": 0.34, "Ga 4s": 0.009, "Ga 4p": 0.23}}, "structure": {"cell": {"a": 5.625, "c": 27.075}, "sites": [["Ba", "3a", 0, 0, 0], ["Ba", "3a", 0, 0, 0.13], ["Ba", "3a", 0, 0, 0.5158], ["Pt", "3a", 0, 0, 0.3152], ["Pt", "3a", 0, 0, 0.8171], ["Pt", "9b", 0.1665, 0.8335, 0.9015], ["Pt", "9b", 0.1664, 0.8336, 0.399], ["Ga", "3a", 0, 0, 0.6569]], "relaxed_in": "r²SCAN", "starting_structure": "a guess, made by putting other elements into a known structure and scaling its cell"}, "ground_state": {"method": "r²SCAN", "program": "our DFT code", "energy_above_hull_meV_per_atom": 95, "magnetic_order": "none"}, "notes_on_the_results": {"notes": ["Within 1.5 eV of the Fermi level the density of states, per eV and atom and averaged over about 0.1 eV, is highest (1.56) at the lower end of that range. Within 1.5 eV of the Fermi level it is lowest (0.27) at +1.10 eV.", "The remaining notes are on the crystal's structure and ground state.", "The crystal's relaxation moved far from the starting structure."]}, "run_times": {"this_property": ["Our DFT code, r²SCAN single point with density of states, 2 runs (12 atoms, 8×8×8 k-mesh, 14×14×14 k-mesh for the density of states): 88 s to 1.9 min each on 16 vCPUs.", "Of these, the runs added for the analysis of the shells (methods run: r²SCAN) used 23 vCPU-minutes.", "Of these, the runs added for the analysis of the Fermi level (methods run: r²SCAN) used 30 vCPU-minutes.", "A calculation may also rest on runs that weren't added for it."]}}